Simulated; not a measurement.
{"material": "Pnma LaFeO₃(100) on P-4m2 Ga₂AsP(112) [zincblende (110)]", "family": "junctions of semiconductors and insulators", "design": {"substrate": "Ga2AsP", "film": "LaFeO3", "fit": 1}, "method": "One abrupt interface between two stoichiometric slabs in vacuum, at 0 K, with the film strained to the substrate. Indices are on the axes of each space group's standard setting. Each crystal was relaxed beforehand in r²SCAN+rVV10 in VASP. The learned potential PET-MAD ranked its faces and endings, and with D3 chose the arrangement, and but for magnetic metals and some other magnets set the film's thinning and inner displacements and each slab's far face, which DFT holds as they are. r²SCAN+rVV10 in our DFT code (PAW, 480 eV, dipole correction) relaxed up to 6 Å on each side of the interface, and the same atoms of each slab alone, for up to three pairs of endings. The values are those of the pair with the highest work of separation less the cost of its two cuts, which is the potential's less what the bare slabs gain in DFT. Band edges are those of the unstrained bulk crystals in HSE06, plus any spin–orbit shift from r²SCAN in VASP, lined up by the atoms' potentials in each slab's middle, and followed to the interface along any field there.", "check_against_measurements": {"summary": "The valence offsets were compared with published measurements on 103 pairs, whatever face was measured, and the conduction offsets on 40, many of them derived from measured gaps. They were 0.91 and 0.93 eV off (root mean square). Half of the valence offsets were within 0.38 eV, but 19 missed by over 1 eV, and the worst by 3.9 eV. Sorted afterwards, those with a face that is said to be made neutral by a partly filled plane, or with a warning of a field, did no better than predicting no change, and those with a gap of over 6 eV were about 1.2 eV off. The work and the dipole are unchecked. About a fifth of the library was added after this comparison: most of its magnets, ordered alloys and semimetals, every crystal of over 24 atoms, and those with Pr, Nd or a noble gas.", "properties": {"valence offset": {"bar": "missed, with a mean error in a change of 0.92 eV, against a bar of 0.35 and 1.76 for predicting no change", "least_change_taken_as_resolved": "0.95 eV"}, "conduction offset": {"bar": "missed, with a mean error in a change of 0.70 eV, against a bar of 0.35 and 1.42 for predicting no change", "least_change_taken_as_resolved": "0.95 eV"}}}, "warnings": ["HSE06 can miss a magnet's gap by over 1 eV. It makes those of iron(III)'s and chromium(III)'s oxides too wide, and those of manganese(II)'s compounds too narrow.", "Ga₂AsP is a small ordered cell, which stands for a crystal whose mixed atoms are usually disordered. Its gap and band edges may differ from a random one's by a few tenths of an eV.", "Nothing tests how far the two crystals would react in time, or whether this interface could be grown. Other faces, endings or oxygen contents can give very different values."], "substrate": {"formula": "Ga2AsP", "space_group": "P-4m2", "lattice_lengths_A": [3.912, 3.912, 5.561], "face": "(112)", "cells_in_the_ending": 1, "outer_planes_before_relaxing": "Ga₂AsP, Ga₂AsP at 2.0 Å", "on_the_relaxed_bare_face": "each element's outermost atom lies at a depth of 0.0 Å for As, 0.1 Å for P and 0.7 Å for Ga", "hse06_gap_eV": 1.76, "r2scan_rvv10_gap_without_spin_orbit_coupling_eV": 1.45, "spin_orbit_coupling_included": true, "bare_ionisation_energy_eV": 5.39, "bare_electron_affinity_eV": 3.63}, "film": {"formula": "LaFeO3", "space_group": "Pnma", "lattice_lengths_A": [5.544, 7.82, 5.533], "face": "(100)", "cells_in_the_ending": 1, "outer_planes_before_relaxing": "O₂, LaFe₂O₂ at 1.2 Å, La at 1.4 Å, O₂ at 2.4 Å", "on_the_relaxed_bare_face": "each element's outermost atom lies at a depth of 0.0 Å for O, 0.8 Å for La and 1.0 Å for Fe", "space_group_note": "The group is that without the spins. The cell was relaxed in a magnetic order of lower symmetry.", "note": "The lattice lengths are the unstrained crystal's, and the bare levels the strained film's.", "hse06_gap_eV": 3.66, "r2scan_rvv10_gap_without_spin_orbit_coupling_eV": 1.7, "spin_orbit_coupling_included": false, "bare_ionisation_energy_eV": 6.53, "bare_electron_affinity_eV": 2.87}, "fit": "1 cell of LaFeO₃(100) on 1 of Ga₂AsP(112), with [001] along [1-10], in 43.4 Å² and 118 atoms; the film is strained by +0.3% and +0.0% in the plane and −0.2% along its normal", "values": {"valence_offset_eV": -2.65, "conduction_offset_eV": -0.75, "work_of_separation_J_per_m2": 1.41, "shortest_distance_across_A": 1.95, "interface_dipole_eV": -1.51, "alignment": "staggered (type II), with the lower conduction edge in LaFeO₃ and the higher valence edge in Ga₂AsP"}, "standard_errors": {}, "definitions": {"valence_offset_eV": "The film's valence edge less the substrate's.", "conduction_offset_eV": "The film's conduction edge less the substrate's.", "work_of_separation_J_per_m2": "The energy to part the interface into two relaxed slabs, with the film still strained.", "shortest_distance_across_A": "The shortest distance between an atom of the substrate and one of the film.", "interface_dipole_eV": "How far joining raises the film's levels against the substrate's, from where a common vacuum level puts them."}, "search": ["the learned potential PET-MAD, with D3's dispersion, relaxed 48 placings of 2 pairs of endings, and has a work of separation of 1.51 J/m² for this one", "Ga₂AsP ends, before relaxing and in one cell of its face, in Ga₂AsP, Ga₂AsP at 2.0 Å", "LaFeO₃ ends, before relaxing and in one cell of its face, in O₂, LaFe₂O₂ at 1.2 Å, La at 1.4 Å, O₂ at 2.4 Å", "Ga₂AsP's indices are on its ordered cell's axes, and its (112) is the (110) face of its parent zincblende", "the potential has no spin, and was given Ga in place of Fe"], "other_endings": ["in the same DFT with LaFeO₃ ending in O, O at 0.4 Å, LaFe₂O₂ at 1.5 Å, La at 1.7 Å (the cut goes through a plane of O₂, and leaves it partly filled, with O), which ranks 0.58 J/m² behind: valence offset −2.44 eV, conduction offset −0.54 eV, dipole −1.21 eV and work of separation 0.83 J/m², with a bare ionisation energy of 6.62 eV for LaFeO₃ and O–P nearest across (its joined cell's furthest atom, of O, moved 1.79 Å; less sure, for a rearranged joined cell and the start of a reaction or of mixing)"], "bonding": "shortest distance across 1.95 Å (O–Ga, the film's atom first); contacts within 1.17 times their covalent radii and 0.7 Å of both atoms' shortest: O–Ga 4.6 per nm² at 1.95–1.96 Å, La–As 2.3 per nm² at 3.11 Å, La–P 2.3 per nm² at 3.17 Å", "magnetism": ["bulk LaFeO₃ is antiferromagnetic, with 4.0 µB on Fe, which came lowest from 4 collinear starts in VASP's r²SCAN before it was relaxed, by 93 meV for each magnetic atom; longer and non-collinear orders weren't tried, and the real crystal's may differ", "in our DFT code's spheres, which differ from VASP's, its magnetic atoms nearest the interface have 3.6 µB on Fe, against 3.6 µB on Fe at the bare face; inside the slab they have 3.8 µB on Fe", "LaFeO₃'s cells are counted as magnetic ones, and its slab's moments needn't cancel", "LaFeO₃'s edges leave out spin–orbit coupling", "with spins started as in the bulk, the joined cell has 0.0 µB, and its parts 0.0"], "moments_of_the_structures_atoms_bohr_magnetons": [0.0, -0.0, 0.0, 0.0, 0.0, 0.0, 0.0, -0.0, -0.0, 0.0, 0.0, 0.0, -0.0, 0.0, 0.0, 0.0, -0.0, -0.0, 0.0, -0.0, 0.0, -0.0, -0.0, -0.0, -0.0, 0.0, -0.0, -0.0, -0.0, -0.0, -0.0, 0.0, -0.0, -0.0, 0.0, -0.0, 0.0, 0.0, -0.0, -0.0, -0.0, 0.01, -0.01, -0.0, -0.0, -0.0, -0.0, 0.0, -0.18, 0.18, -0.0, -0.0, 3.6, -3.6, 0.0, 0.0, 0.01, -0.01, -0.06, 0.06, 0.0, 0.0, -3.72, 3.72, -0.0, 0.0, 0.0, -0.0, -0.01, 0.01, -0.0, -0.0, 3.78, -3.78, 0.0, -0.0, -0.0, 0.0, 0.0, -0.0, -0.0, 0.0, -3.78, 3.78, -0.0, 0.0, 0.0, -0.0, -0.01, 0.0, -0.0, 0.0, 3.78, -3.78, 0.0, -0.0, -0.02, 0.02, 0.01, -0.01, -0.0, 0.0, -3.75, 3.75, 0.0, -0.0, -0.07, 0.07, -0.01, 0.01, 0.0, 0.0, 3.63, -3.64, 0.0, -0.0, -0.12, 0.13], "structure": {"cell_A": [[5.533, 0.0, 0.0], [0.0, 7.845, 0.0], [0.0, 0.0, 56.0]], "symbols": "Ga As P Ga Ga As P Ga Ga As P Ga Ga As P Ga Ga As P Ga Ga As P Ga Ga As P Ga Ga As P Ga Ga As P Ga Ga As P Ga Ga As P Ga Ga As P Ga O O La O Fe Fe O La O O O O La O Fe Fe O La O O O O La O Fe Fe O La O O O O La O Fe Fe O La O O O O La O Fe Fe O La O O O O La O Fe Fe O La O O O O La O Fe Fe O La O O", "substrate_atoms": 48, "positions_from_the_learned_potential_A": [[1.82, 3.82, 7.68], [2.96, 5.83, 7.0], [2.92, 1.84, 7.12], [1.74, 7.78, 7.71], [4.16, 1.84, 9.14], [5.53, 3.85, 9.23], [5.53, 7.76, 9.27], [4.13, 5.85, 9.18], [1.41, 7.74, 11.19], [2.8, 1.89, 11.19], [2.79, 5.8, 11.18], [1.39, 3.88, 11.24], [4.15, 5.77, 13.12], [0.0, 7.76, 13.16], [5.53, 3.84, 13.16], [4.15, 1.92, 13.19], [1.38, 3.82, 15.08], [2.77, 5.81, 15.12], [2.77, 1.89, 15.12], [1.38, 7.81, 15.15], [4.15, 1.87, 17.04], [5.53, 3.86, 17.08], [0.0, 7.78, 17.08], [4.15, 5.86, 17.11], [1.38, 7.76, 19.01], [2.77, 1.91, 19.04], [2.77, 5.83, 19.04], [1.38, 3.91, 19.07], [4.15, 5.81, 20.97], [0.0, 7.8, 21.0], [5.53, 3.88, 21.0], [4.15, 1.96, 21.04], [1.38, 3.86, 22.93], [2.77, 5.85, 22.96], [2.77, 1.93, 22.96], [1.38, 0.0, 23.0], [4.15, 1.89, 24.9], [0.0, 3.89, 24.91], [0.01, 7.81, 24.92], [4.16, 5.89, 24.96], [1.35, 7.77, 26.89], [2.75, 1.92, 26.86], [2.75, 5.86, 26.86], [1.38, 3.93, 26.91], [4.21, 5.77, 28.7], [0.09, 7.79, 28.95], [0.14, 3.91, 28.87], [4.28, 2.01, 28.73], [0.77, 5.94, 49.0], [0.77, 1.84, 49.0], [1.65, 3.89, 48.17], [4.18, 7.82, 48.12], [4.73, 1.85, 47.95], [4.73, 5.94, 47.95], [4.78, 3.89, 47.95], [1.76, 7.82, 47.95], [3.04, 5.63, 46.95], [3.04, 2.16, 46.95], [0.23, 6.12, 46.36], [0.23, 1.66, 46.36], [4.51, 3.89, 45.48], [2.19, 7.81, 45.32], [1.84, 1.92, 45.31], [1.83, 5.87, 45.31], [1.49, 3.89, 45.33], [4.6, 7.82, 45.11], [3.37, 5.57, 44.1], [3.37, 2.22, 44.1], [0.63, 6.11, 43.73], [0.63, 1.67, 43.73], [1.83, 3.89, 42.71], [4.2, 7.82, 42.62], [4.58, 1.93, 42.55], [4.58, 5.85, 42.55], [4.95, 3.89, 42.47], [1.79, 7.82, 42.39], [2.99, 5.6, 41.37], [2.99, 2.19, 41.37], [0.23, 6.11, 40.96], [0.22, 1.67, 40.96], [4.55, 3.89, 39.94], [2.19, 7.81, 39.86], [1.81, 1.93, 39.78], [1.81, 5.85, 39.78], [1.43, 3.89, 39.7], [4.6, 7.82, 39.62], [3.39, 5.6, 38.6], [3.4, 2.19, 38.6], [0.63, 6.11, 38.19], [0.63, 1.67, 38.19], [1.83, 3.89, 37.17], [4.2, 7.82, 37.09], [4.58, 1.93, 37.01], [4.58, 5.85, 37.01], [4.95, 3.89, 36.94], [1.79, 7.82, 36.85], [2.99, 5.6, 35.84], [2.99, 2.19, 35.84], [0.23, 6.09, 35.41], [0.23, 1.69, 35.41], [4.53, 3.89, 34.45], [2.07, 7.81, 34.3], [1.79, 1.95, 34.25], [1.79, 5.83, 34.25], [1.48, 3.89, 34.18], [4.52, 7.81, 34.25], [3.4, 5.66, 33.18], [3.41, 2.12, 33.18], [0.8, 6.05, 32.48], [0.8, 1.73, 32.47], [1.88, 3.89, 31.57], [4.37, 7.81, 31.85], [4.6, 1.98, 31.71], [4.6, 5.8, 31.7], [4.96, 3.89, 31.87], [2.06, 7.82, 31.4], [3.23, 5.72, 30.38], [3.25, 2.06, 30.38]], "relaxed_positions_A": [[1.82, 3.82, 7.68], [2.96, 5.83, 7.0], [2.92, 1.84, 7.12], [1.74, 7.78, 7.71], [4.16, 1.84, 9.14], [5.53, 3.85, 9.23], [5.53, 7.76, 9.27], [4.13, 5.85, 9.18], [1.41, 7.74, 11.19], [2.8, 1.89, 11.19], [2.79, 5.8, 11.18], [1.39, 3.88, 11.24], [4.15, 5.77, 13.12], [0.0, 7.76, 13.16], [5.53, 3.84, 13.16], [4.15, 1.92, 13.19], [1.38, 3.82, 15.08], [2.77, 5.81, 15.12], [2.77, 1.89, 15.12], [1.38, 7.81, 15.15], [4.15, 1.87, 17.04], [5.53, 3.86, 17.08], [0.0, 7.78, 17.08], [4.15, 5.86, 17.11], [1.38, 7.76, 19.01], [2.77, 1.91, 19.04], [2.77, 5.83, 19.04], [1.38, 3.91, 19.07], [4.15, 5.81, 20.97], [0.0, 7.8, 21.0], [5.53, 3.88, 21.0], [4.15, 1.96, 21.04], [1.38, 3.86, 22.93], [2.77, 5.85, 22.96], [2.77, 1.93, 22.96], [1.38, 0.0, 23.0], [4.15, 1.89, 24.88], [-0.0, 3.89, 24.92], [0.0, 7.82, 24.92], [4.16, 5.89, 24.95], [1.34, 7.77, 26.88], [2.74, 1.92, 26.87], [2.74, 5.86, 26.86], [1.37, 3.93, 26.92], [4.18, 5.77, 28.71], [0.05, 7.78, 28.95], [0.12, 3.92, 28.9], [4.25, 2.02, 28.74], [0.77, 5.94, 49.03], [0.77, 1.84, 49.04], [1.64, 3.89, 48.21], [4.18, 7.82, 48.15], [4.73, 1.85, 47.99], [4.73, 5.94, 47.99], [4.78, 3.89, 47.98], [1.76, 7.82, 47.99], [3.04, 5.63, 46.99], [3.03, 2.16, 46.98], [0.23, 6.12, 46.39], [0.23, 1.66, 46.39], [4.51, 3.89, 45.51], [2.18, 7.81, 45.36], [1.83, 1.92, 45.34], [1.83, 5.87, 45.34], [1.49, 3.89, 45.37], [4.6, 7.82, 45.14], [3.36, 5.57, 44.14], [3.37, 2.22, 44.14], [0.62, 6.11, 43.76], [0.63, 1.67, 43.76], [1.83, 3.89, 42.74], [4.2, 7.82, 42.66], [4.58, 1.93, 42.58], [4.57, 5.85, 42.58], [4.95, 3.89, 42.51], [1.79, 7.81, 42.42], [2.99, 5.6, 41.41], [2.99, 2.19, 41.41], [0.22, 6.11, 40.99], [0.22, 1.67, 40.99], [4.55, 3.89, 39.98], [2.18, 7.81, 39.89], [1.81, 1.93, 39.82], [1.81, 5.85, 39.82], [1.43, 3.89, 39.74], [4.6, 7.81, 39.66], [3.39, 5.6, 38.64], [3.39, 2.19, 38.64], [0.62, 6.11, 38.23], [0.63, 1.67, 38.23], [1.83, 3.89, 37.21], [4.2, 7.82, 37.13], [4.58, 1.93, 37.05], [4.57, 5.85, 37.05], [4.95, 3.89, 36.97], [1.79, 7.81, 36.89], [2.99, 5.6, 35.87], [2.99, 2.19, 35.87], [0.23, 6.1, 35.43], [0.23, 1.68, 35.43], [4.55, 3.89, 34.46], [2.11, 7.81, 34.37], [1.8, 1.95, 34.24], [1.8, 5.84, 34.24], [1.48, 3.89, 34.19], [4.54, 7.81, 34.23], [3.47, 5.66, 33.2], [3.47, 2.12, 33.21], [0.85, 6.06, 32.47], [0.85, 1.72, 32.47], [1.89, 3.89, 31.53], [4.37, 7.81, 31.86], [4.62, 1.98, 31.69], [4.62, 5.8, 31.67], [4.94, 3.89, 31.88], [2.05, 7.81, 31.32], [3.16, 5.71, 30.38], [3.18, 2.07, 30.39]], "largest_force_eV_per_A": 0.035}, "run_times": ["structure search with the learned potential PET-MAD and D3 (118 atoms): 245 s on 16 vCPUs (Intel Xeon).", "r²SCAN+rVV10 potentials and edges of a bulk crystal in our DFT code, 2 runs (4 to 20 atoms): 7 to 11 s each on 16 vCPUs (AMD EPYC, Intel Xeon).", "HSE06 band edges of a bulk crystal in our DFT code, 2 runs (4 to 20 atoms): 6 to 29 s each on 16 vCPUs (AMD EPYC).", "r²SCAN+rVV10 relaxation of a slab in our DFT code, 5 runs (48 to 118 atoms): 68 to 2,055 s each on 16 vCPUs (AMD EPYC, Intel Xeon).", "r²SCAN+rVV10 single point of a slab in our DFT code, 5 runs (48 to 118 atoms): 44 to 815 s each on 16 vCPUs (AMD EPYC, Intel Xeon)."]}